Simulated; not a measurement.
{"reaction": "Si(CH3)3(OCH3) + cyclo[OSiH2OSiH2] → Si(CH3)3(OSiH2OSiH2OCH3)", "site": "cyclo[OSiH2OSiH2] stands for a siloxane ring of two Si. The surface is silica.", "what": "Exchange, which opens the ring. It breaks Si–O and Si–O, and makes Si–O and Si–O.", "about": "In area-selective deposition, unwanted growth often starts at a few sites or flaws of the surface that should stay bare. This is one first reaction at such a site, of a precursor, a fragment of one, an inhibitor, a co-reactant or a by-product. The second reactant is a small molecule that stands for one site of a surface, and its other groups only cap the bonds that would go on into the solid. It's free in the gas, so it lacks the solid's stiffness, crowding and neighbouring sites, and a cap that bends round and binds can set a value or a trend. Each molecule is taken as a monomer, though some dimerise, as many of Al's do. The entropies and rates are those of two free molecules, so they don't give a chance of sticking to a surface. The reaction was listed by rule, so the same pair may react faster in another way, and its molecules may never have been made. A complex may be held by a cap, and needn't be the lowest. Formulas show which atoms were joined at the start, and no multiple bonds.", "method": {"program": "PySCF 2.15.1, in Gaussian basis sets with density fitting. Elements beyond Kr have scalar-relativistic core potentials, and lighter ones no relativity.", "search": "The learned potential OrbMol-v2 searched each molecule's shapes, conformers and spins. It sought the path from random guesses with the bonds half made, and by drawing the free molecules together, and followed each saddle down on both sides. Isomers of one complex are taken to interconvert freely.", "structures": "The lowest few forms of each molecule and the lowest path's saddles were relaxed in ωB97X-D3(BJ), in def2-TZVP with def2-SVP on C and H. So were that path's intermediates, and the reactants' complex and the deepest one where the potential binds them by over 34 kJ/mol, in one whole spin. That functional also gave the harmonic vibrations (by finite differences), the dipoles, the Mayer bond orders and the Hirshfeld charges, whose free atoms are spherical, spin-restricted Hartree–Fock ones.", "energies": "Single points on those structures in def2-TZVPD, with no counterpoise correction. ωB97M-V is the main method, and each molecule has the spin that is lowest in it. Open shells are unrestricted, and so is a singlet saddle, pair's complex or molecule with a partly filled d shell, where ωB97X-D3(BJ) finds that lower. Those states were tested for stability only in that functional, from which the others start. The d⁰ molecules of Cr, Ru and Os were tested too, unless a doubt says otherwise, but are taken as open shells only where all four functionals prefer that by 8 kJ/mol or more, since exact exchange favours it. Other singlet molecules are restricted and untested. r²SCAN has no exact exchange, and usually puts barriers too low. Spin–orbit coupling is left out, but for the levels of free O, OH and halogen atoms, which are from separate first-order PBE0 runs in our DFT code.", "thermal_terms": "Ideal gases at 1 bar, of rigid rotors with unscaled harmonic vibrations, each in one conformer. The entropy of modes under about 100 cm⁻¹ is damped by Grimme's formula. All the methods share these terms.", "rates": "Transition-state theory from the free reactants over each saddle, with Eckart's tunnelling. That is in series with their meeting, as hard spheres 5 Å across, and with the products' parting, by detailed balance with such a meeting (or for a single product, with its falling apart at kT/h). They're forward rates, in the limit of high pressure, with any complex in a steady state. An error of 10 kJ/mol changes one eightfold at 300 °C. The shared entropies' error can be tenfold too, and isn't in the spread."}, "known_errors": ["Against measurements on small molecules, ωB97M-V missed three of our five marks. Its reaction enthalpies are off by 7 kJ/mol on average (8%) in 27 cases with no transition metal, which passed, and by 20 (24%) in 14 with one, which missed. Its 16 rates of abstraction are off threefold on average, which passed. Its 12 other rates are off twentyfold, and their changes between like cases by 106%, which missed. The worst are its only two of transition metals: Ti(NMe2)4 with NH3 is ten million times too slow, for no known reason, and Fe(CO)4 with H2, which changes spin, 20,000 times too fast. Its 20 activation energies are off by 7 kJ/mol (42%), which missed. In that order CCSD(T), which lacks that Ti case, is off by 6%, 16%, elevenfold, eightfold and 21%. Four more cases have no calculated rate. Nearly all the rates are of silanes and germanes, and none is of Mo, W, Ru, Rh or Ir, nor of an exchange between centres, a silylation, an addition to an oxo or a transfer of O.", "In 47 random cases with a rate, most of them small, a separate search from other random starts gave one over ten times higher in 1 (2%), by 300,000 times, and over ten times lower in 2.", "DFT refines only the potential's lowest saddle for a stage, unless that fails. ", "No site's model was checked against a measurement on a surface. So a small difference between two sites may be chance."], "molecules": {"Si(CH3)3(OCH3)": {"spin": "singlet", "reacting_bonds": ["Si–O 1.66 Å, order 1.12"], "charges_e": ["Si +0.43"], "dipole_D": 1.14, "symmetry_number": 1}, "cyclo[OSiH2OSiH2]": {"spin": "singlet", "reacting_bonds": ["Si–O 1.68 Å, order 1.06"], "charges_e": ["Si +0.50"], "dipole_D": 0.0, "symmetry_number": 4}, "Si(CH3)3(OSiH2OSiH2OCH3)": {"spin": "singlet", "reacting_bonds": ["Si–O 1.66 Å, order 1.02", "Si–O 1.64 Å, order 1.16"], "charges_e": ["Si +0.45", "Si +0.47"], "dipole_D": 1.14, "symmetry_number": 1}}, "the_parted_bond_in_the_product": "Si–O 3.74 Å, order 0.00", "reaction_enthalpy_at_298_K_kJ_mol": {"ωB97M-V": -154.0, "PW6B95-D3(BJ)": -151.9, "PBE0-D3(BJ)": -153.7, "r²SCAN-D4": -155.2, "range": "3.3 kJ/mol, 2% of their mean size", "signs": "agree"}, "of_which_zero_point_kJ_mol": 5.5, "reaction_entropy_at_298_K_J_mol_K": -145.1, "ωB97M-V_reaction_free_energy_at_1_bar_kJ_mol": {"100 °C": -98.6, "200 °C": -82.3, "300 °C": -65.9, "400 °C": -49.6}, "paths": [{"whole_spin": "singlet", "tries": 128, "path": "The lowest found. A lower one may exist.", "stages": [{"saddle_between": "the reactants' complex and the product, by descents on the potential, whose saddle is like this one", "imaginary_mode_cm-1": "92i", "enthalpy_over_the_free_reactants_at_298_K_kJ_mol": {"ωB97M-V": 22.4, "PW6B95-D3(BJ)": 19.4, "PBE0-D3(BJ)": 23.8, "r²SCAN-D4": 25.1, "range": "5.7 kJ/mol, 25% of their mean size", "signs": "agree"}, "of_which_zero_point_kJ_mol": 10.8, "entropy_at_298_K_J_mol_K": -198.8, "parting": ["Si–O 1.93 Å, order 0.52", "Si–O 1.97 Å, order 0.54"], "forming": ["Si–O 1.89 Å, order 0.62", "Si–O 1.77 Å, order 0.75"], "charge_on_the_first_reactants_atoms_e": 0.12, "structure_Å": "C 0.00 0.00 0.00; H -0.21 0.79 -0.73; H -0.28 0.34 1.01; H 1.06 -0.26 -0.03; O -0.78 -1.15 -0.36; Si -0.77 -2.88 0.51; C 0.71 -2.33 1.59; H 1.65 -2.19 1.03; H 0.53 -1.44 2.21; H 0.88 -3.17 2.28; C -2.13 -3.00 1.78; H -2.70 -2.05 1.81; H -1.74 -3.19 2.79; H -2.86 -3.79 1.52; C -0.01 -4.47 -0.16; H 0.63 -4.24 -1.03; H 0.64 -4.94 0.60; H -0.76 -5.20 -0.48; O -2.05 -2.92 -0.89; Si -2.17 -1.03 -1.44; H -3.43 -0.87 -0.67; H -1.84 0.35 -1.90; O -2.27 -1.78 -2.95; Si -2.19 -3.36 -2.47; H -3.43 -4.13 -2.73; H -1.02 -4.06 -3.03"}], "lowest_complexes_found": [{"what": "the reactants' complex", "enthalpy_over_the_free_reactants_at_298_K_kJ_mol": {"ωB97M-V": -31.9, "PW6B95-D3(BJ)": -31.0, "PBE0-D3(BJ)": -29.3, "r²SCAN-D4": -28.6, "range": "3.3 kJ/mol, 11% of their mean size", "signs": "agree"}, "entropy_at_298_K_J_mol_K": -164.6, "parting": ["Si–O 1.70 Å, order 0.93", "Si–O 1.70 Å, order 0.99"], "forming": ["Si–O 3.22 Å, order 0.00", "Si–O 2.28 Å, order 0.24"], "charge_on_the_first_reactants_atoms_e": 0.18}]}], "rates": {"°C": [100, 200, 300, 400], "log10_rate_constant_cm3_per_molecule_and_s": {"ωB97M-V": [-19.9, -19.1, -18.5, -18.1], "PW6B95-D3(BJ)": [-19.5, -18.8, -18.3, -17.9], "PBE0-D3(BJ)": [-20.1, -19.3, -18.7, -18.2], "r²SCAN-D4": [-20.3, -19.4, -18.8, -18.3], "range": [0.8, 0.6, 0.5, 0.4]}, "ωB97M-V_log10_chance_per_collision": [-10.4, -9.7, -9.1, -8.7], "ωB97M-V_limited_at_300_°C_by": "a saddle", "ωB97M-V_tunnelling_factor_at_the_highest_saddle": [1.0, 1.0, 1.0, 1.0]}, "run_times": ["search over shapes, conformers and spins, with the learned potential OrbMol-v2, 2 runs (8 to 18 atoms): 16 to 51 s each on 4 vCPUs (AMD EPYC).", "ωB97X-D3(BJ) relaxations and vibrations, and single points in four functionals, in PySCF, 2 runs (8 to 18 atoms): 87 to 464 s each on 8 vCPUs (AMD EPYC).", "search over shapes, conformers and spins, with the learned potential OrbMol-v2 (26 atoms): 128 s on 16 vCPUs (Intel Xeon).", "ωB97X-D3(BJ) relaxations and vibrations, and single points in four functionals, in PySCF (26 atoms): 2,575 s on 16 vCPUs (AMD EPYC).", "search for a reaction's path, with the learned potential OrbMol-v2, 2 runs (26 atoms): 861 to 958 s each on 16 vCPUs (AMD EPYC).", "ωB97X-D3(BJ) saddle search and vibrations, and single points in four functionals, in PySCF (26 atoms): 2,104 s on 16 vCPUs (AMD EPYC).", "ωB97X-D3(BJ) relaxation of a complex, its vibrations, and single points in four functionals, in PySCF (26 atoms): 1,580 s on 16 vCPUs (Intel Xeon)."]}